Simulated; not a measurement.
{"series": "Adsorption of light diatomic gases on bare α-quartz SiO₂(0001), closed by siloxane bridges", "what_changes": "the molecule", "about": "These values are gathered from the members' own records, and the series may have further members that aren't given here. A pair of members is compared in the methods that have both. The methods disagree on it if two put it in opposite orders, each by more than any stated margin, and it's otherwise too close to tell if one is within that margin. Signs are counted likewise. A percentage is null where the mean size is within the margin. Agreement between methods doesn't show that they're right.", "quantities": [{"quantity": "adsorption energy, in eV", "methods_and_checks": ["Plane-wave PAW DFT, with one adsorbate in a periodic slab's cell. A learned potential proposed the poses, r²SCAN+rVV10 relaxed the best, and the other functionals took its lowest structure, which they relaxed again on metals and left as it was elsewhere, so another form may be lower in them. Each value is for the lowest structure found in which the adsorbate stays whole, counted from the clean slab and the free adsorbate, and is negative for binding. A member that reacted in every start, or in effect in its lowest structure, is missing. Reactions weren't searched for and no barrier was calculated, so a member with no remark on a lower product may be only metastable too. Members can also differ in their cell, as each one's coverage shows, and unlike surfaces in their slab's thickness and in how fully they're ended."], "members": [{"member": "H2", "note": "0.7 per nm²; no bond to the surface; its class is unchecked against measurements", "r²SCAN+rVV10": -0.04, "rev-vdW-DF2": -0.06, "RPBE-D3": -0.08, "HSE06-D3": -0.07, "ωB97M-V": -0.06}, {"member": "N2", "note": "0.7 per nm²; no bond to the surface; its class is unchecked against measurements", "r²SCAN+rVV10": -0.11, "rev-vdW-DF2": -0.11, "RPBE-D3": -0.13, "HSE06-D3": -0.14, "ωB97M-V": -0.12}, {"member": "CO", "note": "0.7 per nm²; no bond to the surface; its class is unchecked against measurements", "r²SCAN+rVV10": -0.13, "rev-vdW-DF2": -0.12, "RPBE-D3": -0.15, "HSE06-D3": -0.16, "ωB97M-V": -0.13}, {"member": "NO", "note": "0.7 per nm²; no bond to the surface; its class is unchecked against measurements", "r²SCAN+rVV10": -0.14, "rev-vdW-DF2": -0.12, "RPBE-D3": -0.13, "HSE06-D3": -0.13, "ωB97M-V": -0.14}, {"member": "O2", "note": "0.7 per nm²; no bond to the surface; its class is unchecked against measurements", "r²SCAN+rVV10": -0.12, "rev-vdW-DF2": -0.1, "RPBE-D3": -0.1, "HSE06-D3": -0.1, "ωB97M-V": -0.11}], "agreement": {"margin": 0.05, "all methods": {"on_each_member's_sign": {"agree": 4, "disagree": 0, "too_close_to_tell": 1}, "on_each_pair's_order": {"agree": 1, "disagree": 0, "too_close_to_tell": 9}}, "rev-vdW-DF2 against r²SCAN+rVV10": {"on_each_member's_sign": {"agree": 4, "disagree": 0, "too_close_to_tell": 1}, "on_each_pair's_order": {"agree": 2, "disagree": 0, "too_close_to_tell": 8}, "mean_difference": 0.006, "mean_absolute_difference_as_percent_of_the_mean_size": 13.0, "mean_absolute_difference_in_changes_between_members_as_percent_of_their_mean_size": null}, "RPBE-D3 against r²SCAN+rVV10": {"on_each_member's_sign": {"agree": 4, "disagree": 0, "too_close_to_tell": 1}, "on_each_pair's_order": {"agree": 1, "disagree": 0, "too_close_to_tell": 9}, "mean_difference": -0.01, "mean_absolute_difference_as_percent_of_the_mean_size": 20.4, "mean_absolute_difference_in_changes_between_members_as_percent_of_their_mean_size": null}, "HSE06-D3 against r²SCAN+rVV10": {"on_each_member's_sign": {"agree": 4, "disagree": 0, "too_close_to_tell": 1}, "on_each_pair's_order": {"agree": 3, "disagree": 0, "too_close_to_tell": 7}, "mean_difference": -0.012, "mean_absolute_difference_as_percent_of_the_mean_size": 22.2, "mean_absolute_difference_in_changes_between_members_as_percent_of_their_mean_size": null}, "ωB97M-V against r²SCAN+rVV10": {"on_each_member's_sign": {"agree": 4, "disagree": 0, "too_close_to_tell": 1}, "on_each_pair's_order": {"agree": 3, "disagree": 0, "too_close_to_tell": 7}, "mean_difference": -0.004, "mean_absolute_difference_as_percent_of_the_mean_size": 7.4, "mean_absolute_difference_in_changes_between_members_as_percent_of_their_mean_size": null}}}]}